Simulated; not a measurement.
{"material": "Pna2₁ MgSiN₂(100) on Pm-3m SrTiO₃(110)", "family": "junctions of semiconductors and insulators", "design": {"substrate": "SrTiO3", "film": "MgSiN2", "fit": 1}, "method": "One abrupt interface between two stoichiometric slabs in vacuum, at 0 K, with the film strained to the substrate. Indices are on the axes of each space group's standard setting. Each crystal was relaxed beforehand in r²SCAN+rVV10 in VASP. The learned potential PET-MAD ranked its faces and endings, and with D3 chose the arrangement, and but for magnetic metals and some other magnets set the film's thinning and inner displacements and each slab's far face, which DFT holds as they are. r²SCAN+rVV10 in our DFT code (PAW, 480 eV, dipole correction) relaxed up to 6 Å on each side of the interface, and the same atoms of each slab alone, for up to three pairs of endings. The values are those of the pair with the highest work of separation less the cost of its two cuts, which is the potential's less what the bare slabs gain in DFT. Band edges are those of the unstrained bulk crystals in HSE06, plus any spin–orbit shift from r²SCAN in VASP, lined up by the atoms' potentials in each slab's middle, and followed to the interface along any field there.", "check_against_measurements": {"summary": "The valence offsets were compared with published measurements on 103 pairs, whatever face was measured, and the conduction offsets on 40, many of them derived from measured gaps. They were 0.91 and 0.93 eV off (root mean square). Half of the valence offsets were within 0.38 eV, but 19 missed by over 1 eV, and the worst by 3.9 eV. Sorted afterwards, those with a face that is said to be made neutral by a partly filled plane, or with a warning of a field, did no better than predicting no change, and those with a gap of over 6 eV were about 1.2 eV off. The work and the dipole are unchecked. About a fifth of the library was added after this comparison: most of its magnets, ordered alloys and semimetals, every crystal of over 24 atoms, and those with Pr, Nd or a noble gas.", "properties": {"valence offset": {"bar": "missed, with a mean error in a change of 0.92 eV, against a bar of 0.35 and 1.76 for predicting no change", "least_change_taken_as_resolved": "0.95 eV"}, "conduction offset": {"bar": "missed, with a mean error in a change of 0.70 eV, against a bar of 0.35 and 1.42 for predicting no change", "least_change_taken_as_resolved": "0.95 eV"}}}, "warnings": ["Nothing tests how far the two crystals would react in time, or whether this interface could be grown. Other faces, endings or oxygen contents can give very different values."], "caution": "Some of these results are doubtful; see the notes after them.", "substrate": {"formula": "SrTiO3", "space_group": "Pm-3m", "lattice_lengths_A": [3.902, 3.902, 3.902], "face": "(110)", "cells_in_the_ending": 1, "outer_planes_before_relaxing": "O, SrTiO at 1.4 Å, O₂ at 2.8 Å (the cut goes through a plane of O₂, and leaves it partly filled, with O)", "on_the_relaxed_bare_face": "each element's outermost atom lies at a depth of 0.0 Å for O, 1.0 Å for Ti and 1.0 Å for Sr", "hse06_gap_eV": 3.34, "r2scan_rvv10_gap_without_spin_orbit_coupling_eV": 2.27, "spin_orbit_coupling_included": true, "bare_ionisation_energy_eV": 7.16, "bare_electron_affinity_eV": 3.83}, "film": {"formula": "MgSiN2", "space_group": "Pna2_1", "lattice_lengths_A": [5.261, 6.445, 4.974], "face": "(100)", "cells_in_the_ending": 1, "outer_planes_before_relaxing": "MgSiN, N at 0.3 Å, MgSiN at 0.9 Å, N at 1.1 Å", "on_the_relaxed_bare_face": "each element's outermost atom lies at a depth of 0.0 Å for N, 0.0 Å for Mg and 0.5 Å for Si", "note": "The lattice lengths are the unstrained crystal's, and the bare levels the strained film's.", "hse06_gap_eV": 5.59, "r2scan_rvv10_gap_without_spin_orbit_coupling_eV": 4.77, "spin_orbit_coupling_included": false, "bare_ionisation_energy_eV": 6.32, "bare_electron_affinity_eV": 0.73}, "fit": "2 cells of MgSiN₂(100) on 3 of SrTiO₃(110), with [010] along [1-11], in 64.6 Å² and 217 atoms; the film is strained by +4.9% and −3.9% in the plane and −1.4% along its normal", "values": {"valence_offset_eV": 1.46, "conduction_offset_eV": 3.71, "work_of_separation_J_per_m2": 1.97, "shortest_distance_across_A": 1.66, "interface_dipole_eV": 0.61, "alignment": "staggered (type II), with the lower conduction edge in SrTiO₃ and the higher valence edge in MgSiN₂"}, "standard_errors": {}, "definitions": {"valence_offset_eV": "The film's valence edge less the substrate's.", "conduction_offset_eV": "The film's conduction edge less the substrate's.", "work_of_separation_J_per_m2": "The energy to part the interface into two relaxed slabs, with the film still strained.", "shortest_distance_across_A": "The shortest distance between an atom of the substrate and one of the film.", "interface_dipole_eV": "How far joining raises the film's levels against the substrate's, from where a common vacuum level puts them."}, "search": ["the learned potential PET-MAD, with D3's dispersion, relaxed 32 placings, and has a work of separation of 2.10 J/m² for this one", "SrTiO₃ ends, before relaxing and in one cell of its face, in O, SrTiO at 1.4 Å, O₂ at 2.8 Å (the cut goes through a plane of O₂, and leaves it partly filled, with O)", "MgSiN₂ ends, before relaxing and in one cell of its face, in MgSiN, N at 0.3 Å, MgSiN at 0.9 Å, N at 1.1 Å"], "other_endings": [], "bonding": "shortest distance across 1.66 Å (Si–O, the film's atom first); contacts within 1.17 times their covalent radii and 0.7 Å of both atoms' shortest: Si–O 3.1 per nm² at 1.66–1.67 Å, N–Ti 1.5 per nm² at 1.88 Å, Mg–O 3.1 per nm² at 2.14–2.30 Å, N–Sr 3.1 per nm² at 2.68–2.99 Å, Mg–Sr 1.5 per nm² at 3.21 Å, Si–Sr 1.5 per nm² at 3.53 Å", "structure": {"cell_A": [[3.902, 5.518, 0.0], [-7.804, 5.518, 0.0], [0.0, 0.0, 50.4]], "symbols": "O Sr Ti O O O Sr Ti O O O Sr Ti O O O Sr Ti O O O Sr Ti O O O Sr Ti O O O Sr Ti O O O Sr Ti O O O Sr Ti O O O Sr Ti O O O Sr Ti O O O Sr Ti O O O Sr Ti O O O Sr Ti O O O Sr Ti O O O Sr Ti O O O Sr Ti O O O Sr Ti O O O Sr Ti O O O Sr Ti O O O Sr Ti O O N Mg Si N N Si Mg N N Mg Si N N Si Mg N N Mg Si N N Si Mg N N Mg Si N N Si Mg N N Mg Si N N Si Mg N N Mg Si N N Si Mg N N Mg Si N N Si Mg N N Mg Si N N Si Mg N N Mg Si N N Si Mg N N Mg Si N N Si Mg N N Mg Si N N Si Mg N N Mg Si N N Si Mg N N Mg Si N N Si Mg N N Mg Si N N Si Mg N", "substrate_atoms": 105, "positions_from_the_learned_potential_A": [[-5.85, 4.44, 6.86], [-3.9, 5.59, 7.94], [-1.95, 8.55, 7.89], [-3.9, 8.12, 7.76], [-1.95, 6.72, 9.18], [-1.95, 9.48, 9.44], [-3.9, 8.31, 10.71], [-1.95, 5.58, 10.66], [-3.9, 5.5, 10.67], [-5.85, 4.14, 12.06], [-1.95, 6.9, 12.06], [-3.9, 5.52, 13.44], [-1.95, 8.28, 13.44], [-3.9, 8.28, 13.44], [-1.95, 6.9, 14.82], [-5.85, 4.14, 14.82], [-3.9, 8.28, 16.2], [-1.95, 5.52, 16.2], [-3.9, 5.52, 16.2], [-5.85, 4.14, 17.58], [-1.95, 6.9, 17.58], [-3.9, 5.52, 18.96], [-1.95, 8.28, 18.96], [-3.9, 8.28, 18.96], [-1.99, 6.93, 20.31], [-5.84, 4.14, 20.4], [-3.91, 8.27, 21.6], [-1.89, 5.43, 21.7], [-3.9, 5.56, 21.78], [-5.81, 4.23, 23.24], [-1.84, 6.95, 23.03], [-3.84, 5.59, 24.32], [-1.91, 8.2, 24.3], [-3.96, 8.27, 24.26], [-2.05, 7.02, 25.71], [1.95, 4.44, 6.86], [0.0, 0.07, 7.94], [1.95, 3.03, 7.89], [0.0, 2.6, 7.76], [-5.85, 6.72, 9.18], [1.95, 3.96, 9.44], [0.0, 2.79, 10.71], [-5.85, 5.58, 10.66], [-3.9, 11.02, 10.67], [1.95, 4.14, 12.06], [-5.85, 6.9, 12.06], [0.0, 0.0, 13.44], [1.95, 2.76, 13.44], [0.0, 2.76, 13.44], [-5.85, 6.9, 14.82], [1.95, 4.14, 14.82], [0.0, 2.76, 16.2], [-5.85, 5.52, 16.2], [0.0, 0.0, 16.2], [1.95, 4.14, 17.58], [-5.85, 6.9, 17.58], [0.0, 0.0, 18.96], [1.95, 2.76, 18.96], [0.0, 2.76, 18.96], [-5.88, 6.89, 20.4], [1.96, 4.13, 20.33], [-0.04, 2.75, 21.67], [-5.86, 5.52, 21.71], [-3.92, 10.93, 21.8], [1.66, 4.02, 23.03], [-5.97, 6.83, 23.22], [-3.85, 10.92, 24.46], [1.92, 2.84, 24.32], [0.07, 2.38, 25.03], [1.99, 4.22, 25.63], [-1.95, 4.44, 6.86], [0.0, 5.59, 7.94], [-1.95, 3.03, 7.89], [0.0, 8.12, 7.76], [1.95, 6.72, 9.18], [-1.95, 3.96, 9.44], [-3.9, 2.79, 10.71], [1.95, 5.58, 10.66], [0.0, 5.5, 10.67], [-1.95, 4.14, 12.06], [-1.95, 1.38, 12.06], [0.0, 5.52, 13.44], [-1.95, 2.76, 13.44], [-3.9, 2.76, 13.44], [-1.95, 1.38, 14.82], [-1.95, 4.14, 14.82], [-3.9, 2.76, 16.2], [1.95, 5.52, 16.2], [0.0, 5.52, 16.2], [-1.95, 4.14, 17.58], [-1.95, 1.38, 17.58], [0.0, 5.52, 18.96], [-1.95, 2.76, 18.96], [-3.9, 2.76, 18.96], [-1.89, 1.43, 20.42], [-1.97, 4.17, 20.29], [-3.83, 2.77, 21.73], [1.93, 5.61, 21.78], [0.01, 5.6, 21.59], [-1.82, 4.12, 22.99], [1.95, 6.75, 23.28], [0.01, 5.64, 24.66], [-1.95, 2.89, 25.04], [-3.9, 2.87, 24.6], [-1.96, 4.56, 25.57], [1.18, 3.05, 43.54], [-5.01, 7.27, 43.5], [-3.26, 10.04, 43.0], [3.14, 5.34, 43.19], [-3.44, 8.41, 42.77], [-2.19, 7.17, 42.71], [-4.0, 4.5, 42.72], [-5.85, 5.49, 42.53], [1.94, 4.11, 40.94], [-4.04, 8.55, 40.75], [-6.06, 5.91, 40.78], [0.46, 1.53, 40.67], [-4.66, 6.68, 40.2], [-3.12, 5.88, 40.08], [-1.1, 8.57, 40.07], [-2.68, 9.98, 39.93], [1.21, 3.07, 38.39], [-5.01, 7.19, 38.25], [-3.13, 10.02, 38.21], [3.15, 5.31, 38.08], [-3.43, 8.42, 37.63], [-2.16, 7.25, 37.49], [-4.02, 4.45, 37.46], [-5.87, 5.47, 37.32], [1.93, 4.09, 35.79], [-4.02, 8.59, 35.65], [-6.07, 5.87, 35.62], [0.47, 1.52, 35.49], [-4.66, 6.69, 35.03], [-3.14, 5.88, 34.9], [-1.11, 8.57, 34.87], [-2.69, 9.97, 34.73], [1.21, 3.07, 33.2], [-5.01, 7.19, 33.06], [-3.13, 10.02, 33.03], [3.15, 5.31, 32.89], [-3.43, 8.42, 32.44], [-2.16, 7.25, 32.31], [-4.02, 4.45, 32.27], [-5.87, 5.47, 32.13], [1.92, 4.1, 30.6], [-4.02, 8.6, 30.4], [-6.06, 5.9, 30.45], [0.48, 1.55, 30.33], [-4.65, 6.7, 29.89], [-3.14, 5.86, 29.75], [-1.13, 8.57, 29.78], [-2.66, 10.02, 29.56], [1.28, 3.03, 28.02], [-4.98, 7.13, 27.87], [-3.08, 10.05, 27.83], [3.2, 5.37, 27.73], [-3.45, 8.42, 27.51], [-2.21, 7.31, 27.33], [-4.1, 4.38, 27.25], [-5.85, 5.44, 26.81], [-2.72, 5.81, 43.54], [-1.11, 4.52, 43.5], [0.64, 7.28, 43.0], [-0.77, 8.1, 43.19], [0.47, 5.65, 42.77], [1.72, 4.41, 42.71], [-0.1, 1.74, 42.72], [-1.95, 2.73, 42.53], [-1.97, 6.87, 40.94], [-0.14, 5.79, 40.75], [-2.16, 3.15, 40.78], [-3.44, 4.29, 40.67], [-0.75, 3.92, 40.2], [0.78, 3.12, 40.08], [2.8, 5.81, 40.07], [1.22, 7.22, 39.93], [-2.69, 5.83, 38.39], [-1.11, 4.43, 38.25], [0.77, 7.26, 38.21], [-0.75, 8.07, 38.08], [0.47, 5.66, 37.63], [1.74, 4.5, 37.49], [-0.12, 1.69, 37.46], [-1.97, 2.71, 37.32], [-1.97, 6.85, 35.79], [-0.12, 5.83, 35.65], [-2.16, 3.12, 35.62], [-3.43, 4.28, 35.49], [-0.75, 3.93, 35.03], [0.77, 3.12, 34.9], [2.79, 5.81, 34.87], [1.21, 7.21, 34.73], [-2.69, 5.83, 33.2], [-1.11, 4.43, 33.06], [0.77, 7.26, 33.03], [-0.75, 8.07, 32.89], [0.47, 5.66, 32.44], [1.74, 4.5, 32.31], [-0.12, 1.69, 32.27], [-1.97, 2.71, 32.13], [-1.96, 6.82, 30.63], [-0.11, 5.78, 30.43], [-2.16, 3.1, 30.42], [-3.44, 4.26, 30.32], [-0.78, 3.91, 29.76], [0.76, 3.12, 29.7], [2.84, 5.82, 29.71], [1.24, 7.17, 29.58], [-2.73, 5.8, 28.05], [-1.21, 4.4, 27.69], [0.74, 7.15, 27.9], [-0.74, 8.03, 27.85], [0.43, 5.57, 27.34], [1.78, 4.53, 27.25], [-0.01, 1.69, 27.03], [-2.0, 2.41, 26.87]], "relaxed_positions_A": [[-5.85, 4.44, 6.86], [-3.9, 5.59, 7.94], [-1.95, 8.55, 7.89], [-3.9, 8.12, 7.76], [-1.95, 6.72, 9.18], [-1.95, 9.48, 9.44], [-3.9, 8.31, 10.71], [-1.95, 5.58, 10.66], [-3.9, 5.5, 10.67], [-5.85, 4.14, 12.06], [-1.95, 6.9, 12.06], [-3.9, 5.52, 13.44], [-1.95, 8.28, 13.44], [-3.9, 8.28, 13.44], [-1.95, 6.9, 14.82], [-5.85, 4.14, 14.82], [-3.9, 8.28, 16.2], [-1.95, 5.52, 16.2], [-3.9, 5.52, 16.2], [-5.85, 4.14, 17.58], [-1.95, 6.9, 17.58], [-3.9, 5.52, 18.96], [-1.95, 8.28, 18.96], [-3.9, 8.28, 18.96], [-2.0, 6.93, 20.29], [-5.83, 4.14, 20.39], [-3.9, 8.27, 21.61], [-1.88, 5.43, 21.7], [-3.9, 5.56, 21.77], [-5.81, 4.23, 23.23], [-1.84, 6.95, 23.03], [-3.84, 5.58, 24.35], [-1.91, 8.19, 24.31], [-3.96, 8.27, 24.25], [-2.03, 7.02, 25.7], [1.95, 4.44, 6.86], [0.0, 0.07, 7.94], [1.95, 3.03, 7.89], [0.0, 2.6, 7.76], [-5.85, 6.72, 9.18], [1.95, 3.96, 9.44], [0.0, 2.79, 10.71], [-5.85, 5.58, 10.66], [-3.9, 11.02, 10.67], [1.95, 4.14, 12.06], [-5.85, 6.9, 12.06], [0.0, 0.0, 13.44], [1.95, 2.76, 13.44], [0.0, 2.76, 13.44], [-5.85, 6.9, 14.82], [1.95, 4.14, 14.82], [0.0, 2.76, 16.2], [-5.85, 5.52, 16.2], [0.0, 0.0, 16.2], [1.95, 4.14, 17.58], [-5.85, 6.9, 17.58], [0.0, 0.0, 18.96], [1.95, 2.76, 18.96], [0.0, 2.76, 18.96], [-5.89, 6.89, 20.38], [1.96, 4.12, 20.31], [-0.04, 2.73, 21.68], [-5.84, 5.51, 21.72], [-3.93, 10.92, 21.77], [1.66, 4.02, 23.02], [-5.96, 6.84, 23.19], [-3.84, 10.92, 24.48], [1.92, 2.84, 24.34], [0.07, 2.38, 25.01], [1.99, 4.24, 25.62], [-1.95, 4.44, 6.86], [0.0, 5.59, 7.94], [-1.95, 3.03, 7.89], [0.0, 8.12, 7.76], [1.95, 6.72, 9.18], [-1.95, 3.96, 9.44], [-3.9, 2.79, 10.71], [1.95, 5.58, 10.66], [0.0, 5.5, 10.67], [-1.95, 4.14, 12.06], [-1.95, 1.38, 12.06], [0.0, 5.52, 13.44], [-1.95, 2.76, 13.44], [-3.9, 2.76, 13.44], [-1.95, 1.38, 14.82], [-1.95, 4.14, 14.82], [-3.9, 2.76, 16.2], [1.95, 5.52, 16.2], [0.0, 5.52, 16.2], [-1.95, 4.14, 17.58], [-1.95, 1.38, 17.58], [0.0, 5.52, 18.96], [-1.95, 2.76, 18.96], [-3.9, 2.76, 18.96], [-1.89, 1.43, 20.4], [-1.98, 4.17, 20.27], [-3.82, 2.77, 21.75], [1.94, 5.59, 21.78], [0.01, 5.6, 21.57], [-1.83, 4.11, 22.94], [1.96, 6.73, 23.25], [0.03, 5.66, 24.66], [-1.95, 2.9, 25.06], [-3.89, 2.87, 24.58], [-1.91, 4.58, 25.52], [1.18, 3.06, 43.55], [-5.01, 7.28, 43.51], [-3.26, 10.04, 43.01], [3.13, 5.34, 43.2], [-3.44, 8.41, 42.77], [-2.19, 7.18, 42.72], [-4.0, 4.5, 42.73], [-5.85, 5.49, 42.54], [1.93, 4.12, 40.95], [-4.04, 8.55, 40.76], [-6.07, 5.91, 40.79], [0.46, 1.53, 40.68], [-4.66, 6.68, 40.21], [-3.12, 5.88, 40.09], [-1.1, 8.58, 40.08], [-2.68, 9.98, 39.94], [1.21, 3.07, 38.4], [-5.01, 7.2, 38.26], [-3.14, 10.02, 38.22], [3.15, 5.31, 38.09], [-3.43, 8.42, 37.64], [-2.17, 7.26, 37.5], [-4.03, 4.45, 37.47], [-5.87, 5.47, 37.33], [1.93, 4.1, 35.8], [-4.02, 8.59, 35.66], [-6.07, 5.88, 35.63], [0.47, 1.52, 35.5], [-4.66, 6.69, 35.04], [-3.14, 5.88, 34.91], [-1.11, 8.58, 34.88], [-2.69, 9.97, 34.74], [1.21, 3.07, 33.21], [-5.01, 7.2, 33.07], [-3.14, 10.02, 33.04], [3.15, 5.31, 32.9], [-3.43, 8.42, 32.45], [-2.17, 7.26, 32.32], [-4.03, 4.45, 32.28], [-5.87, 5.47, 32.14], [1.92, 4.1, 30.6], [-4.03, 8.6, 30.43], [-6.06, 5.9, 30.46], [0.47, 1.55, 30.33], [-4.65, 6.7, 29.88], [-3.15, 5.87, 29.76], [-1.13, 8.57, 29.79], [-2.67, 10.02, 29.55], [1.27, 3.05, 28.01], [-5.0, 7.15, 27.86], [-3.1, 10.06, 27.82], [3.19, 5.39, 27.71], [-3.46, 8.43, 27.45], [-2.21, 7.32, 27.32], [-4.13, 4.4, 27.31], [-5.86, 5.46, 26.8], [-2.72, 5.82, 43.55], [-1.11, 4.52, 43.51], [0.64, 7.28, 43.01], [-0.77, 8.1, 43.2], [0.46, 5.65, 42.77], [1.71, 4.42, 42.72], [-0.1, 1.74, 42.73], [-1.95, 2.73, 42.54], [-1.97, 6.87, 40.95], [-0.14, 5.79, 40.76], [-2.16, 3.15, 40.79], [-3.44, 4.29, 40.68], [-0.76, 3.92, 40.21], [0.78, 3.13, 40.09], [2.8, 5.82, 40.08], [1.22, 7.22, 39.94], [-2.69, 5.83, 38.4], [-1.11, 4.44, 38.26], [0.77, 7.26, 38.22], [-0.75, 8.07, 38.09], [0.47, 5.66, 37.64], [1.74, 4.5, 37.5], [-0.12, 1.69, 37.47], [-1.97, 2.72, 37.33], [-1.97, 6.85, 35.8], [-0.12, 5.83, 35.66], [-2.17, 3.12, 35.63], [-3.43, 4.28, 35.5], [-0.76, 3.93, 35.04], [0.77, 3.12, 34.91], [2.79, 5.82, 34.88], [1.21, 7.21, 34.74], [-2.69, 5.83, 33.21], [-1.11, 4.44, 33.07], [0.77, 7.26, 33.04], [-0.75, 8.07, 32.9], [0.47, 5.66, 32.45], [1.74, 4.5, 32.32], [-0.12, 1.69, 32.28], [-1.97, 2.72, 32.14], [-1.96, 6.82, 30.63], [-0.11, 5.78, 30.45], [-2.16, 3.1, 30.43], [-3.44, 4.26, 30.32], [-0.79, 3.91, 29.77], [0.75, 3.13, 29.7], [2.84, 5.83, 29.71], [1.23, 7.17, 29.58], [-2.73, 5.8, 28.04], [-1.2, 4.41, 27.7], [0.74, 7.16, 27.9], [-0.75, 8.04, 27.85], [0.43, 5.59, 27.31], [1.77, 4.54, 27.25], [-0.02, 1.72, 27.04], [-2.01, 2.45, 26.88]], "largest_force_eV_per_A": 0.053}, "notes_on_the_results": {"warnings": ["SrTiO₃'s bare levels, and so the dipole, are those of its partly filled plane, and may be far from a real surface's. So may the line-up, where the crystals hardly bond.", "The joined cell has rearranged, moving an atom of O in SrTiO₃ by 2.6 Å, and another search could end elsewhere."]}, "run_times": ["structure search with the learned potential PET-MAD and D3 (217 atoms): 626 s on 16 vCPUs (AMD EPYC).", "r²SCAN+rVV10 potentials and edges of a bulk crystal in our DFT code, 2 runs (5 to 16 atoms): 4 to 6 s each on 16 vCPUs (AMD EPYC).", "HSE06 band edges of a bulk crystal in our DFT code, 2 runs (5 to 16 atoms): 5 to 16 s each on 16 vCPUs (AMD EPYC, Intel Xeon).", "r²SCAN+rVV10 relaxation of a slab in our DFT code, 3 runs (105 to 217 atoms): 77 to 1,827 s each on 16 vCPUs (AMD EPYC, Intel Xeon).", "r²SCAN+rVV10 single point of a slab in our DFT code, 3 runs (105 to 217 atoms): 37 to 433 s each on 16 vCPUs (AMD EPYC, Intel Xeon)."]}